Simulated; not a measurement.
{"material": "Cmcm SnSe(010) on Fm-3m CrN(100)", "family": "junctions of semiconductors and insulators", "design": {"substrate": "CrN", "film": "SnSe Cmcm", "fit": 1}, "method": "One abrupt interface between two stoichiometric slabs in vacuum, at 0 K, with the film strained to the substrate. Indices are on the axes of each space group's standard setting. Each crystal was relaxed beforehand in r²SCAN+rVV10 in VASP. The learned potential PET-MAD ranked its faces and endings, and with D3 chose the arrangement, and but for magnetic metals and some other magnets set the film's thinning and inner displacements and each slab's far face, which DFT holds as they are. r²SCAN+rVV10 in our DFT code (PAW, 480 eV, dipole correction) relaxed up to 6 Å on each side of the interface, and the same atoms of each slab alone, for up to three pairs of endings. The values are those of the pair with the highest work of separation less the cost of its two cuts, which is the potential's less what the bare slabs gain in DFT. Band edges are those of the unstrained bulk crystals in HSE06, plus any spin–orbit shift from r²SCAN in VASP, lined up by the atoms' potentials in each slab's middle, and followed to the interface along any field there.", "check_against_measurements": {"summary": "The valence offsets were compared with published measurements on 103 pairs, whatever face was measured, and the conduction offsets on 40, many of them derived from measured gaps. They were 0.91 and 0.93 eV off (root mean square). Half of the valence offsets were within 0.38 eV, but 19 missed by over 1 eV, and the worst by 3.9 eV. Sorted afterwards, those with a face that is said to be made neutral by a partly filled plane, or with a warning of a field, did no better than predicting no change, and those with a gap of over 6 eV were about 1.2 eV off. The work and the dipole are unchecked. About a fifth of the library was added after this comparison: most of its magnets, ordered alloys and semimetals, every crystal of over 24 atoms, and those with Pr, Nd or a noble gas.", "properties": {"valence offset": {"bar": "missed, with a mean error in a change of 0.92 eV, against a bar of 0.35 and 1.76 for predicting no change", "least_change_taken_as_resolved": "0.95 eV"}, "conduction offset": {"bar": "missed, with a mean error in a change of 0.70 eV, against a bar of 0.35 and 1.42 for predicting no change", "least_change_taken_as_resolved": "0.95 eV"}}}, "known_limit": "Our DFT code often warns that a k-mesh, which is shifted off Γ, lacks the crystal's symmetry. For 107 bulk crystals with that warning, the HSE06 gaps were within 0.1 eV of VASP's. Its effect on the slabs is untested.", "warnings": ["Real CrN has another antiferromagnetic order than this one.", "HSE06 can miss a magnet's gap by over 1 eV. It makes those of iron(III)'s and chromium(III)'s oxides too wide, and those of manganese(II)'s compounds too narrow.", "Nothing tests how far the two crystals would react in time, or whether this interface could be grown. Other faces, endings or oxygen contents can give very different values."], "caution": "Some of these results are doubtful; see the notes after them.", "substrate": {"formula": "CrN", "space_group": "Fm-3m", "lattice_lengths_A": [4.15, 4.15, 4.15], "face": "(100)", "cells_in_the_ending": 1, "outer_planes_before_relaxing": "Cr₂N₂, Cr₂N₂ at 2.1 Å", "on_the_relaxed_bare_face": "each element's outermost atom lies at a depth of 0.0 Å for N and 0.1 Å for Cr", "space_group_note": "The group is that without the spins. The cell was relaxed in a magnetic order of lower symmetry.", "hse06_gap_eV": 1.62, "r2scan_rvv10_gap_without_spin_orbit_coupling_eV": 0.29, "spin_orbit_coupling_included": false, "bare_ionisation_energy_eV": 4.92, "bare_electron_affinity_eV": 3.3}, "film": {"formula": "SnSe", "space_group": "Cmcm", "lattice_lengths_A": [4.255, 11.738, 4.228], "face": "(010)", "cells_in_the_ending": 1, "outer_planes_before_relaxing": "SnSe, SnSe at 2.8 Å", "on_the_relaxed_bare_face": "each element's outermost atom lies at a depth of 0.0 Å for Sn and 0.4 Å for Se", "note": "The lattice lengths are the unstrained crystal's, and the bare levels the strained film's.", "hse06_gap_eV": 0.49, "r2scan_rvv10_gap_without_spin_orbit_coupling_eV": 0.32, "spin_orbit_coupling_included": true, "bare_ionisation_energy_eV": 4.35, "bare_electron_affinity_eV": 3.86}, "fit": "2 cells of SnSe(010) on 2 of CrN(100), with [10-1] along [01-1], in 34.4 Å² and 120 atoms; the film is strained by −0.4% and −3.9% in the plane and +1.2% along its normal", "values": {"valence_offset_eV": 0.46, "conduction_offset_eV": -0.67, "work_of_separation_J_per_m2": 1.11, "shortest_distance_across_A": 2.78, "interface_dipole_eV": -0.11, "alignment": "straddling (type I), with the lower conduction edge in SnSe and the higher valence edge in SnSe"}, "standard_errors": {"valence_offset_eV": 0.2, "conduction_offset_eV": 0.2, "interface_dipole_eV": 0.2}, "definitions": {"valence_offset_eV": "The film's valence edge less the substrate's.", "conduction_offset_eV": "The film's conduction edge less the substrate's.", "work_of_separation_J_per_m2": "The energy to part the interface into two relaxed slabs, with the film still strained.", "shortest_distance_across_A": "The shortest distance between an atom of the substrate and one of the film.", "interface_dipole_eV": "How far joining raises the film's levels against the substrate's, from where a common vacuum level puts them.", "standard_errors": "Rough allowances for tied endings, a field in a slab, charge in r²SCAN's bands or a semimetal's gap on the k-mesh. They aren't statistical, and leave out the method's own error."}, "search": ["the learned potential PET-MAD, with D3's dispersion, relaxed 32 placings, and has a work of separation of 0.87 J/m² for this one", "CrN ends, before relaxing and in one cell of its face, in Cr₂N₂, Cr₂N₂ at 2.1 Å", "SnSe ends, before relaxing and in one cell of its face, in SnSe, SnSe at 2.8 Å", "the potential has no spin, and was given Al in place of Cr", "in the search, magnetic CrN kept its bulk's structure throughout"], "other_endings": [], "bonding": "shortest distance across 2.78 Å (Sn–Cr, the film's atom first); contacts within 1.17 times their covalent radii and 0.7 Å of both atoms' shortest: Sn–Cr 5.8 per nm² at 2.78 Å, Se–Cr 5.8 per nm² at 2.93 Å", "magnetism": ["bulk CrN is antiferromagnetic, with 2.8 µB on Cr, which came lowest from 3 collinear starts in VASP's r²SCAN before it was relaxed, by 23 meV for each magnetic atom; longer and non-collinear orders weren't tried, and the real crystal's may differ", "in our DFT code's spheres, which differ from VASP's, its magnetic atoms nearest the interface have 2.3 to 2.4 µB on Cr, against 2.3 µB on Cr at the bare face; inside the slab they have 2.4 µB on Cr", "CrN's cells are counted as magnetic ones, and its slab's moments needn't cancel", "with spins started as in the bulk, the joined cell has 0.0 µB, and its parts 0.0"], "moments_of_the_structures_atoms_bohr_magnetons": [2.42, -0.0, -2.42, 0.0, 2.35, 0.04, -2.35, -0.04, 2.37, -0.0, -2.37, 0.0, 2.36, -0.0, -2.36, 0.0, 2.37, 0.0, -2.36, -0.0, 2.36, 0.0, -2.36, -0.0, 2.36, 0.0, -2.36, -0.0, 2.35, 0.0, -2.35, -0.0, 2.36, 0.0, -2.36, -0.0, 2.3, -0.01, -2.3, 0.02, 2.36, 0.01, -2.28, 0.0, 2.42, -0.0, -2.42, 0.0, 2.35, 0.04, -2.35, -0.04, 2.37, -0.0, -2.37, 0.0, 2.36, -0.0, -2.36, 0.0, 2.36, 0.0, -2.37, -0.0, 2.36, 0.0, -2.36, -0.0, 2.36, 0.0, -2.36, -0.0, 2.35, 0.0, -2.35, -0.0, 2.36, 0.0, -2.36, -0.0, 2.3, -0.02, -2.3, 0.01, 2.28, -0.0, -2.36, -0.01, -0.0, -0.0, -0.0, -0.0, -0.0, 0.0, -0.0, 0.0, 0.0, -0.0, 0.0, -0.0, -0.0, -0.01, -0.01, 0.01, 0.0, 0.0, 0.0, 0.0, 0.0, -0.0, 0.0, -0.0, -0.0, 0.0, -0.0, 0.0, 0.0, 0.01, 0.01, -0.01], "structure": {"cell_A": [[0.0, 5.765, 0.0], [-5.971, 0.0, 0.0], [0.0, 0.0, 57.6]], "symbols": "Cr N Cr N Cr N Cr N Cr N Cr N Cr N Cr N Cr N Cr N Cr N Cr N Cr N Cr N Cr N Cr N Cr N Cr N Cr N Cr N Cr N Cr N Cr N Cr N Cr N Cr N Cr N Cr N Cr N Cr N Cr N Cr N Cr N Cr N Cr N Cr N Cr N Cr N Cr N Cr N Cr N Cr N Cr N Cr N Sn Se Se Sn Sn Se Se Sn Sn Se Se Sn Sn Se Se Sn Sn Se Se Sn Sn Se Se Sn Sn Se Se Sn Sn Se Se Sn", "substrate_atoms": 88, "positions_from_the_learned_potential_A": [[-0.0, 1.84, 6.55], [-1.49, 3.28, 6.55], [-0.0, 4.72, 6.55], [-1.49, 0.4, 6.55], [-1.49, 3.38, 8.62], [-0.0, 4.83, 8.62], [-1.49, 0.5, 8.62], [-0.0, 1.94, 8.62], [-0.0, 4.93, 10.7], [-1.49, 0.61, 10.7], [-0.0, 2.05, 10.7], [-1.49, 3.49, 10.7], [-1.49, 0.71, 12.77], [-0.0, 2.15, 12.77], [-1.49, 3.59, 12.77], [-0.0, 5.03, 12.77], [-0.0, 2.26, 14.84], [-1.49, 3.7, 14.84], [-0.0, 5.14, 14.84], [-1.49, 0.82, 14.84], [-1.49, 3.8, 16.91], [-0.0, 5.24, 16.91], [-1.49, 0.92, 16.91], [-0.0, 2.36, 16.91], [-0.0, 5.35, 18.99], [-1.49, 1.02, 18.99], [-0.0, 2.47, 18.99], [-1.49, 3.91, 18.99], [-1.49, 1.13, 21.06], [-0.0, 2.57, 21.06], [-1.49, 4.01, 21.06], [-0.0, 5.45, 21.06], [-0.0, 2.67, 23.13], [-1.49, 4.12, 23.13], [-0.0, 5.56, 23.13], [-1.49, 1.23, 23.13], [-1.49, 4.22, 25.2], [0.0, 5.66, 25.2], [-1.49, 1.34, 25.2], [-0.0, 2.78, 25.2], [-2.99, -0.0, 27.28], [-1.49, 1.44, 27.28], [-2.99, 2.88, 27.28], [-1.49, 4.32, 27.28], [-2.99, 1.84, 6.55], [-4.48, 3.28, 6.55], [-2.99, 4.72, 6.55], [-4.48, 0.4, 6.55], [-4.48, 3.38, 8.62], [-2.99, 4.83, 8.62], [-4.48, 0.5, 8.62], [-2.99, 1.94, 8.62], [-2.99, 4.93, 10.7], [-4.48, 0.61, 10.7], [-2.99, 2.05, 10.7], [-4.48, 3.49, 10.7], [-4.48, 0.71, 12.77], [-2.99, 2.15, 12.77], [-4.48, 3.59, 12.77], [-2.99, 5.03, 12.77], [-2.99, 2.26, 14.84], [-4.48, 3.7, 14.84], [-2.99, 5.14, 14.84], [-4.48, 0.82, 14.84], [-4.48, 3.8, 16.91], [-2.99, 5.24, 16.91], [-4.48, 0.92, 16.91], [-2.99, 2.36, 16.91], [-2.99, 5.35, 18.99], [-4.48, 1.02, 18.99], [-2.99, 2.47, 18.99], [-4.48, 3.91, 18.99], [-4.48, 1.13, 21.06], [-2.99, 2.57, 21.06], [-4.48, 4.01, 21.06], [-2.99, 5.45, 21.06], [-2.99, 2.67, 23.13], [-4.48, 4.12, 23.13], [-2.99, 5.56, 23.13], [-4.48, 1.23, 23.13], [-4.48, 4.22, 25.2], [-2.99, 5.66, 25.2], [-4.48, 1.34, 25.2], [-2.99, 2.78, 25.2], [0.0, 0.0, 27.28], [-4.48, 1.44, 27.28], [0.0, 2.88, 27.28], [-4.48, 4.32, 27.28], [-4.68, 4.18, 51.05], [-1.51, 4.2, 50.69], [-4.5, 4.2, 48.33], [-1.73, 4.18, 47.97], [-2.98, 5.7, 45.06], [-2.97, 2.82, 44.74], [-2.97, 5.7, 42.32], [-2.98, 2.81, 42.0], [-4.47, 4.25, 39.12], [-1.48, 4.26, 38.8], [-4.47, 4.26, 36.38], [-1.49, 4.25, 36.06], [-3.19, 5.74, 33.17], [-0.04, 5.73, 32.83], [-3.03, 5.73, 30.39], [-3.26, 2.82, 30.14], [-1.7, 1.3, 51.05], [-4.49, 1.31, 50.69], [-1.52, 1.31, 48.33], [-4.71, 1.3, 47.97], [-5.96, 2.81, 45.06], [-5.96, 5.7, 44.74], [-5.96, 2.82, 42.32], [-5.97, 5.7, 42.0], [-1.49, 1.37, 39.12], [-4.46, 1.38, 38.8], [-1.48, 1.38, 36.38], [-4.47, 1.37, 36.06], [-0.22, 2.86, 33.17], [-3.04, 2.85, 32.82], [-0.04, 2.85, 30.4], [-0.28, 5.7, 30.14]], "relaxed_positions_A": [[0.0, 1.84, 6.55], [-1.49, 3.28, 6.55], [0.0, 4.72, 6.55], [-1.49, 0.4, 6.55], [-1.49, 3.38, 8.62], [0.0, 4.83, 8.62], [-1.49, 0.5, 8.62], [0.0, 1.94, 8.62], [0.0, 4.93, 10.7], [-1.49, 0.61, 10.7], [0.0, 2.05, 10.7], [-1.49, 3.49, 10.7], [-1.49, 0.71, 12.77], [0.0, 2.15, 12.77], [-1.49, 3.59, 12.77], [0.0, 5.03, 12.77], [0.0, 2.26, 14.84], [-1.49, 3.7, 14.84], [0.0, 5.14, 14.84], [-1.49, 0.82, 14.84], [-1.49, 3.8, 16.91], [0.0, 5.24, 16.91], [-1.49, 0.92, 16.91], [0.0, 2.36, 16.91], [0.0, 5.35, 18.99], [-1.49, 1.02, 18.99], [0.0, 2.47, 18.99], [-1.49, 3.91, 18.99], [-1.49, 1.13, 21.06], [0.0, 2.57, 21.06], [-1.49, 4.01, 21.06], [0.0, 5.45, 21.06], [0.0, 2.67, 23.14], [-1.49, 4.11, 23.12], [0.0, 5.55, 23.13], [-1.49, 1.23, 23.12], [-1.49, 4.22, 25.21], [0.0, 5.65, 25.21], [-1.49, 1.33, 25.21], [0.0, 2.77, 25.24], [-2.99, -0.0, 27.27], [-1.49, 1.43, 27.24], [-2.97, 2.89, 27.22], [-1.49, 4.32, 27.24], [-2.99, 1.84, 6.55], [-4.48, 3.28, 6.55], [-2.99, 4.72, 6.55], [-4.48, 0.4, 6.55], [-4.48, 3.38, 8.62], [-2.99, 4.83, 8.62], [-4.48, 0.5, 8.62], [-2.99, 1.94, 8.62], [-2.99, 4.93, 10.7], [-4.48, 0.61, 10.7], [-2.99, 2.05, 10.7], [-4.48, 3.49, 10.7], [-4.48, 0.71, 12.77], [-2.99, 2.15, 12.77], [-4.48, 3.59, 12.77], [-2.99, 5.03, 12.77], [-2.99, 2.26, 14.84], [-4.48, 3.7, 14.84], [-2.99, 5.14, 14.84], [-4.48, 0.82, 14.84], [-4.48, 3.8, 16.91], [-2.99, 5.24, 16.91], [-4.48, 0.92, 16.91], [-2.99, 2.36, 16.91], [-2.99, 5.35, 18.99], [-4.48, 1.02, 18.99], [-2.99, 2.47, 18.99], [-4.48, 3.91, 18.99], [-4.48, 1.13, 21.06], [-2.99, 2.57, 21.06], [-4.48, 4.01, 21.06], [-2.99, 5.45, 21.06], [-2.98, 2.67, 23.13], [-4.48, 4.11, 23.12], [-2.98, 5.55, 23.14], [-4.48, 1.23, 23.12], [-4.47, 4.21, 25.21], [-2.98, 5.65, 25.24], [-4.48, 1.34, 25.21], [-2.98, 2.77, 25.21], [0.01, 0.0, 27.22], [-4.47, 1.44, 27.24], [-0.01, 2.88, 27.27], [-4.48, 4.32, 27.24], [-4.67, 4.19, 50.92], [-1.5, 4.21, 50.57], [-4.5, 4.21, 48.2], [-1.72, 4.19, 47.85], [-2.97, 5.71, 44.94], [-2.96, 2.83, 44.61], [-2.96, 5.71, 42.2], [-2.97, 2.82, 41.88], [-4.46, 4.26, 38.99], [-1.47, 4.27, 38.67], [-4.46, 4.27, 36.26], [-1.48, 4.27, 35.94], [-3.23, 5.76, 33.06], [-0.04, 5.74, 32.68], [-3.02, 5.74, 30.2], [-3.29, 2.86, 29.98], [-1.69, 1.31, 50.92], [-4.48, 1.33, 50.57], [-1.51, 1.33, 48.2], [-4.7, 1.31, 47.85], [-5.95, 2.82, 44.94], [-5.95, 5.71, 44.61], [-5.95, 2.83, 42.2], [-5.96, 5.71, 41.88], [-1.48, 1.38, 38.99], [-4.45, 1.39, 38.67], [-1.47, 1.39, 36.26], [-4.46, 1.38, 35.94], [-0.25, 2.88, 33.06], [-3.03, 2.86, 32.68], [-0.04, 2.86, 30.2], [-0.3, 5.74, 29.98]], "largest_force_eV_per_A": 0.078}, "notes_on_the_results": {"warnings": ["In r²SCAN's narrower gaps the two crystals' bands overlap, so charge that passes between them may make the offsets too small."]}, "run_times": ["structure search with the learned potential PET-MAD and D3 (120 atoms): 136 s on 16 vCPUs (AMD EPYC).", "r²SCAN+rVV10 potentials and edges of a bulk crystal in our DFT code, 2 runs (4 atoms): 5 to 6 s each on 16 vCPUs (AMD EPYC).", "HSE06 band edges of a bulk crystal in our DFT code, 2 runs (4 atoms): 9 to 26 s each on 16 vCPUs (AMD EPYC, Intel Xeon).", "r²SCAN+rVV10 relaxation of a slab in our DFT code, 3 runs (32 to 120 atoms): 35 to 2,370 s each on 16 vCPUs (AMD EPYC, Intel Xeon).", "r²SCAN+rVV10 single point of a slab in our DFT code, 3 runs (32 to 120 atoms): 22 to 356 s each on 16 vCPUs (AMD EPYC)."]}